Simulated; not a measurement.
{"material": "P-3m1 TiS₂(0001) on C2/m ZnV₂O₆(10-1)", "family": "junctions of semiconductors and insulators", "design": {"substrate": "ZnV2O6", "film": "TiS2", "fit": 1}, "method": "One abrupt interface between two stoichiometric slabs in vacuum, at 0 K, with the film strained to the substrate. Indices are on the axes of each space group's standard setting. Each crystal was relaxed beforehand in r²SCAN+rVV10 in VASP. The learned potential PET-MAD ranked its faces and endings, and with D3 chose the arrangement, and but for magnetic metals and some other magnets set the film's thinning and inner displacements and each slab's far face, which DFT holds as they are. r²SCAN+rVV10 in our DFT code (PAW, 480 eV, dipole correction) relaxed up to 6 Å on each side of the interface, and the same atoms of each slab alone, for up to three pairs of endings. The values are those of the pair with the highest work of separation less the cost of its two cuts, which is the potential's less what the bare slabs gain in DFT. Band edges are those of the unstrained bulk crystals in HSE06, plus any spin–orbit shift from r²SCAN in VASP, lined up by the atoms' potentials in each slab's middle, and followed to the interface along any field there.", "check_against_measurements": {"summary": "The valence offsets were compared with published measurements on 103 pairs, whatever face was measured, and the conduction offsets on 40, many of them derived from measured gaps. They were 0.91 and 0.93 eV off (root mean square). Half of the valence offsets were within 0.38 eV, but 19 missed by over 1 eV, and the worst by 3.9 eV. Sorted afterwards, those with a face that is said to be made neutral by a partly filled plane, or with a warning of a field, did no better than predicting no change, and those with a gap of over 6 eV were about 1.2 eV off. The work and the dipole are unchecked. About a fifth of the library was added after this comparison: most of its magnets, ordered alloys and semimetals, every crystal of over 24 atoms, and those with Pr, Nd or a noble gas.", "properties": {"valence offset": {"bar": "missed, with a mean error in a change of 0.92 eV, against a bar of 0.35 and 1.76 for predicting no change", "least_change_taken_as_resolved": "0.95 eV"}, "conduction offset": {"bar": "missed, with a mean error in a change of 0.70 eV, against a bar of 0.35 and 1.42 for predicting no change", "least_change_taken_as_resolved": "0.95 eV"}}}, "known_limit": "Our DFT code often warns that a k-mesh, which is shifted off Γ, lacks the crystal's symmetry. For 107 bulk crystals with that warning, the HSE06 gaps were within 0.1 eV of VASP's. Its effect on the slabs is untested.", "warnings": ["Nothing tests how far the two crystals would react in time, or whether this interface could be grown. Other faces, endings or oxygen contents can give very different values."], "substrate": {"formula": "ZnV2O6", "space_group": "C2/m", "lattice_lengths_A": [9.21, 3.495, 6.505], "face": "(10-1)", "cells_in_the_ending": 1, "outer_planes_before_relaxing": "O, O at 0.4 Å, VO at 0.9 Å, ZnV at 1.3 Å", "on_the_relaxed_bare_face": "each element's outermost atom lies at a depth of 0.0 Å for O, 0.7 Å for V and 1.1 Å for Zn", "hse06_gap_eV": 3.58, "r2scan_rvv10_gap_without_spin_orbit_coupling_eV": 2.41, "spin_orbit_coupling_included": true, "bare_ionisation_energy_eV": 8.56, "bare_electron_affinity_eV": 4.97}, "film": {"formula": "TiS2", "space_group": "P-3m1", "lattice_lengths_A": [3.412, 3.412, 5.724], "face": "(0001)", "cells_in_the_ending": 1, "outer_planes_before_relaxing": "S, Ti at 1.4 Å, S at 2.8 Å", "on_the_relaxed_bare_face": "each element's outermost atom lies at a depth of 0.0 Å for S and 1.4 Å for Ti", "note": "The lattice lengths are the unstrained crystal's, and the bare levels the strained film's.", "hse06_gap_eV": 0.61, "r2scan_rvv10_gap_without_spin_orbit_coupling_eV": 0.12, "spin_orbit_coupling_included": false, "bare_ionisation_energy_eV": 6.36, "bare_electron_affinity_eV": 5.74}, "fit": "6 cells of TiS₂(0001) on 2 of ZnV₂O₆(10-1), with [11-20] along [010], in 62.8 Å² and 180 atoms; the film is strained by +2.4% and +1.2% in the plane and −1.2% along its normal", "values": {"valence_offset_eV": 1.97, "conduction_offset_eV": -1.0, "work_of_separation_J_per_m2": 0.32, "shortest_distance_across_A": 2.97, "interface_dipole_eV": -0.23, "alignment": "straddling (type I), with the lower conduction edge in TiS₂ and the higher valence edge in TiS₂"}, "standard_errors": {}, "definitions": {"valence_offset_eV": "The film's valence edge less the substrate's.", "conduction_offset_eV": "The film's conduction edge less the substrate's.", "work_of_separation_J_per_m2": "The energy to part the interface into two relaxed slabs, with the film still strained.", "shortest_distance_across_A": "The shortest distance between an atom of the substrate and one of the film.", "interface_dipole_eV": "How far joining raises the film's levels against the substrate's, from where a common vacuum level puts them."}, "search": ["the learned potential PET-MAD, with D3's dispersion, relaxed 32 placings, and has a work of separation of 0.38 J/m² for this one", "ZnV₂O₆ ends, before relaxing and in one cell of its face, in O, O at 0.4 Å, VO at 0.9 Å, ZnV at 1.3 Å", "TiS₂ ends, before relaxing and in one cell of its face, in S, Ti at 1.4 Å, S at 2.8 Å"], "other_endings": [], "bonding": "shortest distance across 2.97 Å (S–O, the film's atom first); contacts within 1.17 times their covalent radii and 0.7 Å of both atoms' shortest: none", "structure": {"cell_A": [[3.495, 0.0, 0.0], [0.0, 17.953, 0.0], [0.0, 0.0, 53.76]], "symbols": "O O O V Zn V O O O O O O V Zn V O O O O O O V Zn V O O O O O O V Zn V O O O O O O V Zn V O O O O O O V Zn V O O O O O O V Zn V O O O O O O V Zn V O O O O O O V Zn V O O O O O O V Zn V O O O O O O V Zn V O O O O O O V Zn V O O O S Ti S S Ti S S Ti S S Ti S S Ti S S Ti S S Ti S S Ti S S Ti S S Ti S S Ti S S Ti S S Ti S S Ti S S Ti S S Ti S S Ti S S Ti S S Ti S S Ti S S Ti S S Ti S S Ti S S Ti S", "substrate_atoms": 108, "positions_from_the_learned_potential_A": [[1.78, 5.87, 7.09], [3.49, 3.95, 7.23], [1.8, 8.54, 7.62], [1.63, 3.99, 7.76], [3.49, 1.22, 8.14], [1.78, 7.05, 8.3], [1.76, 2.17, 7.88], [0.02, 6.85, 8.89], [1.65, 4.51, 9.32], [0.01, 0.5, 9.96], [1.76, 7.35, 10.37], [3.48, 2.96, 10.9], [0.0, 7.14, 10.93], [1.75, 4.26, 11.21], [3.49, 1.38, 11.4], [3.49, 5.58, 11.47], [1.75, 1.2, 11.94], [3.5, 8.1, 12.33], [1.75, 3.81, 13.08], [3.5, 1.74, 13.46], [1.75, 6.36, 13.94], [1.75, 1.59, 14.01], [3.5, 7.67, 14.24], [1.75, 4.78, 14.47], [1.75, 0.0, 14.55], [3.5, 4.62, 15.03], [1.75, 2.55, 15.4], [0.0, 7.24, 16.16], [1.75, 5.17, 16.54], [0.0, 0.81, 17.01], [0.0, 5.01, 17.09], [1.75, 2.12, 17.32], [3.5, 8.2, 17.55], [3.5, 3.43, 17.62], [1.75, 8.05, 18.1], [3.5, 5.98, 18.48], [1.75, 1.69, 19.23], [0.0, 8.6, 19.62], [1.88, 4.2, 20.09], [1.74, 8.42, 20.17], [0.03, 5.56, 20.36], [1.89, 2.64, 20.63], [1.78, 6.83, 20.66], [0.16, 2.44, 21.2], [1.76, 0.31, 21.6], [0.18, 5.28, 22.25], [1.97, 2.95, 22.67], [0.44, 7.63, 23.66], [0.25, 2.76, 23.27], [1.31, 17.56, 23.44], [0.23, 5.84, 23.79], [0.35, 1.28, 23.99], [2.11, 5.86, 24.32], [0.33, 3.92, 24.46], [1.78, 14.84, 7.09], [3.49, 12.92, 7.23], [1.8, 17.51, 7.62], [1.63, 12.97, 7.76], [3.49, 10.2, 8.14], [1.78, 16.02, 8.3], [1.76, 11.15, 7.88], [0.02, 15.82, 8.89], [1.65, 13.49, 9.32], [0.01, 9.47, 9.96], [1.76, 16.32, 10.37], [3.48, 11.93, 10.9], [0.0, 16.12, 10.93], [1.75, 13.24, 11.21], [3.49, 10.35, 11.4], [3.49, 14.55, 11.47], [1.75, 10.17, 11.94], [3.5, 17.07, 12.33], [1.75, 12.79, 13.08], [3.5, 10.72, 13.46], [1.75, 15.34, 13.94], [1.75, 10.56, 14.01], [3.5, 16.65, 14.24], [1.75, 13.75, 14.47], [1.75, 8.98, 14.55], [3.5, 13.6, 15.03], [1.75, 11.53, 15.4], [0.0, 16.22, 16.16], [1.75, 14.14, 16.54], [0.0, 9.79, 17.01], [0.0, 13.99, 17.09], [1.75, 11.1, 17.32], [3.5, 17.18, 17.55], [3.5, 12.41, 17.62], [1.75, 17.03, 18.1], [3.5, 14.95, 18.48], [1.75, 10.67, 19.23], [3.49, 17.57, 19.62], [1.61, 13.18, 20.09], [1.75, 17.39, 20.17], [3.47, 14.54, 20.36], [1.61, 11.62, 20.63], [1.72, 15.8, 20.65], [3.34, 11.42, 21.2], [1.73, 9.28, 21.6], [3.32, 14.25, 22.24], [1.52, 11.93, 22.67], [3.05, 16.61, 23.65], [3.24, 11.74, 23.26], [2.18, 8.58, 23.44], [3.26, 14.81, 23.79], [3.14, 10.26, 23.99], [1.38, 14.84, 24.32], [3.16, 12.9, 24.46], [2.59, 0.72, 46.67], [0.84, 1.71, 45.29], [0.84, 17.67, 43.91], [2.59, 0.7, 41.02], [0.85, 1.7, 39.64], [0.85, 17.65, 38.26], [2.59, 0.7, 35.37], [0.85, 1.7, 33.99], [0.85, 17.65, 32.61], [2.59, 0.69, 29.7], [0.82, 1.69, 28.3], [0.88, 17.63, 26.93], [0.84, 15.68, 46.67], [2.59, 16.67, 45.29], [2.59, 14.67, 43.91], [0.85, 15.66, 41.02], [2.6, 16.66, 39.64], [2.59, 14.66, 38.26], [0.85, 15.66, 35.37], [2.6, 16.66, 33.99], [2.59, 14.66, 32.61], [0.89, 15.66, 29.73], [2.63, 16.65, 28.34], [2.66, 14.64, 27.0], [2.59, 12.69, 46.67], [0.84, 13.67, 45.29], [0.84, 11.68, 43.91], [2.59, 12.67, 41.02], [0.85, 13.66, 39.64], [0.85, 11.66, 38.26], [2.59, 12.67, 35.37], [0.85, 13.66, 33.99], [0.85, 11.66, 32.61], [2.64, 12.64, 29.73], [0.91, 13.64, 28.37], [0.88, 11.66, 26.96], [0.84, 9.7, 46.67], [2.59, 10.68, 45.29], [2.59, 8.69, 43.91], [0.85, 9.68, 41.02], [2.6, 10.67, 39.64], [2.59, 8.67, 38.26], [0.85, 9.68, 35.37], [2.6, 10.67, 33.99], [2.59, 8.67, 32.61], [0.85, 9.67, 29.71], [2.62, 10.66, 28.31], [2.57, 8.65, 26.93], [2.59, 6.7, 46.67], [0.84, 7.69, 45.29], [0.84, 5.7, 43.91], [2.59, 6.69, 41.02], [0.85, 7.68, 39.64], [0.85, 5.68, 38.26], [2.59, 6.69, 35.37], [0.85, 7.68, 33.99], [0.85, 5.68, 32.61], [2.56, 6.68, 29.72], [0.82, 7.67, 28.34], [0.79, 5.67, 26.99], [0.84, 3.71, 46.67], [2.59, 4.7, 45.29], [2.59, 2.71, 43.91], [0.85, 3.69, 41.02], [2.6, 4.69, 39.64], [2.59, 2.69, 38.26], [0.85, 3.69, 35.37], [2.6, 4.69, 33.99], [2.59, 2.69, 32.61], [0.81, 3.67, 29.73], [2.54, 4.67, 28.36], [2.57, 2.69, 26.96]], "relaxed_positions_A": [[1.78, 5.87, 7.09], [3.49, 3.95, 7.23], [1.8, 8.54, 7.62], [1.63, 3.99, 7.76], [3.49, 1.22, 8.14], [1.78, 7.05, 8.3], [1.76, 2.17, 7.88], [0.02, 6.85, 8.89], [1.65, 4.51, 9.32], [0.01, 0.5, 9.96], [1.76, 7.35, 10.37], [3.48, 2.96, 10.9], [0.0, 7.14, 10.93], [1.75, 4.26, 11.21], [3.49, 1.38, 11.4], [3.49, 5.58, 11.47], [1.75, 1.2, 11.94], [3.5, 8.1, 12.33], [1.75, 3.81, 13.08], [3.5, 1.74, 13.46], [1.75, 6.36, 13.94], [1.75, 1.59, 14.01], [3.5, 7.67, 14.24], [1.75, 4.78, 14.47], [1.75, 0.0, 14.55], [3.5, 4.62, 15.03], [1.75, 2.55, 15.4], [0.0, 7.24, 16.16], [1.75, 5.17, 16.54], [0.0, 0.81, 17.01], [0.0, 5.01, 17.09], [1.75, 2.12, 17.32], [3.5, 8.2, 17.55], [3.5, 3.43, 17.62], [1.75, 8.05, 18.1], [3.5, 5.98, 18.48], [1.75, 1.69, 19.23], [0.0, 8.59, 19.62], [1.88, 4.21, 20.09], [1.75, 8.42, 20.17], [0.03, 5.57, 20.36], [1.89, 2.65, 20.63], [1.78, 6.83, 20.66], [0.15, 2.46, 21.2], [1.76, 0.31, 21.6], [0.17, 5.27, 22.24], [1.96, 2.96, 22.67], [0.44, 7.63, 23.65], [0.24, 2.77, 23.26], [1.32, 17.57, 23.45], [0.22, 5.83, 23.79], [0.34, 1.28, 23.98], [2.1, 5.87, 24.32], [0.32, 3.93, 24.47], [1.78, 14.84, 7.09], [3.49, 12.92, 7.23], [1.8, 17.51, 7.62], [1.63, 12.97, 7.76], [3.49, 10.2, 8.14], [1.78, 16.02, 8.3], [1.76, 11.15, 7.88], [0.02, 15.82, 8.89], [1.65, 13.49, 9.32], [0.01, 9.47, 9.96], [1.76, 16.32, 10.37], [3.48, 11.93, 10.9], [0.0, 16.12, 10.93], [1.75, 13.24, 11.21], [3.49, 10.35, 11.4], [3.49, 14.55, 11.47], [1.75, 10.17, 11.94], [3.5, 17.07, 12.33], [1.75, 12.79, 13.08], [3.5, 10.72, 13.46], [1.75, 15.34, 13.94], [1.75, 10.56, 14.01], [3.5, 16.65, 14.24], [1.75, 13.75, 14.47], [1.75, 8.98, 14.55], [3.5, 13.6, 15.03], [1.75, 11.53, 15.4], [0.0, 16.22, 16.16], [1.75, 14.14, 16.54], [0.0, 9.79, 17.01], [0.0, 13.99, 17.09], [1.75, 11.1, 17.32], [3.5, 17.18, 17.55], [3.5, 12.41, 17.62], [1.75, 17.03, 18.1], [3.5, 14.95, 18.48], [1.75, 10.67, 19.23], [3.49, 17.57, 19.62], [1.61, 13.19, 20.09], [1.75, 17.4, 20.17], [3.46, 14.55, 20.35], [1.6, 11.62, 20.63], [1.71, 15.8, 20.66], [3.34, 11.43, 21.2], [1.73, 9.29, 21.6], [3.32, 14.24, 22.24], [1.53, 11.93, 22.67], [3.05, 16.6, 23.64], [3.25, 11.75, 23.26], [2.17, 8.6, 23.45], [3.27, 14.81, 23.79], [3.16, 10.26, 23.98], [1.39, 14.85, 24.32], [3.17, 12.9, 24.47], [2.59, 0.72, 46.7], [0.84, 1.71, 45.32], [0.84, 17.67, 43.94], [2.6, 0.7, 41.06], [0.85, 1.7, 39.68], [0.85, 17.65, 38.3], [2.6, 0.7, 35.4], [0.85, 1.7, 34.02], [0.85, 17.65, 32.64], [2.59, 0.69, 29.71], [0.83, 1.68, 28.31], [0.87, 17.62, 26.94], [0.84, 15.68, 46.7], [2.59, 16.67, 45.32], [2.59, 14.67, 43.94], [0.85, 15.66, 41.06], [2.6, 16.66, 39.68], [2.6, 14.66, 38.3], [0.85, 15.66, 35.4], [2.6, 16.66, 34.02], [2.6, 14.66, 32.64], [0.88, 15.66, 29.73], [2.62, 16.65, 28.36], [2.65, 14.64, 27.01], [2.59, 12.69, 46.7], [0.84, 13.67, 45.32], [0.84, 11.68, 43.94], [2.6, 12.67, 41.06], [0.85, 13.66, 39.68], [0.85, 11.66, 38.3], [2.6, 12.67, 35.4], [0.85, 13.66, 34.02], [0.85, 11.66, 32.64], [2.64, 12.64, 29.74], [0.9, 13.64, 28.37], [0.88, 11.66, 26.97], [0.84, 9.7, 46.7], [2.59, 10.68, 45.32], [2.59, 8.69, 43.94], [0.85, 9.68, 41.06], [2.6, 10.67, 39.68], [2.6, 8.67, 38.3], [0.85, 9.68, 35.4], [2.6, 10.67, 34.02], [2.6, 8.67, 32.64], [0.86, 9.66, 29.72], [2.62, 10.66, 28.32], [2.58, 8.65, 26.94], [2.59, 6.7, 46.7], [0.84, 7.69, 45.32], [0.84, 5.7, 43.94], [2.6, 6.69, 41.06], [0.85, 7.68, 39.68], [0.85, 5.68, 38.3], [2.6, 6.69, 35.4], [0.85, 7.68, 34.02], [0.85, 5.68, 32.64], [2.56, 6.68, 29.73], [0.82, 7.67, 28.36], [0.79, 5.67, 27.0], [0.84, 3.71, 46.7], [2.59, 4.7, 45.32], [2.59, 2.71, 43.94], [0.85, 3.69, 41.06], [2.6, 4.69, 39.68], [2.6, 2.69, 38.3], [0.85, 3.69, 35.4], [2.6, 4.69, 34.02], [2.6, 2.69, 32.64], [0.81, 3.66, 29.73], [2.55, 4.67, 28.36], [2.56, 2.68, 26.96]], "largest_force_eV_per_A": 0.012}, "run_times": ["structure search with the learned potential PET-MAD and D3 (180 atoms): 740 s on 16 vCPUs (AMD EPYC).", "r²SCAN+rVV10 potentials and edges of a bulk crystal in our DFT code, 2 runs (3 to 9 atoms): 8 to 9 s each on 16 vCPUs (AMD EPYC, Intel Xeon).", "HSE06 band edges of a bulk crystal in our DFT code, 2 runs (3 to 9 atoms): 9 to 12 s each on 16 vCPUs (AMD EPYC, Intel Xeon).", "r²SCAN+rVV10 relaxation of a slab in our DFT code, 3 runs (72 to 180 atoms): 38 to 785 s each on 16 vCPUs (AMD EPYC).", "r²SCAN+rVV10 single point of a slab in our DFT code, 3 runs (72 to 180 atoms): 35 to 482 s each on 16 vCPUs (AMD EPYC)."]}